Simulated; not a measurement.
{"material": "amorphous La₅₄Si₃₉Ta₇ oxynitride with 14% N", "family": "silicate, aluminate and oxynitride glasses", "design": {"Al": 0, "Mg": 0, "Sr": 0, "La": 54, "Y": 0, "Sc": 0, "Ta": 7, "Ti": 0, "nitrogen": 14}, "nominal_atomic_percent": {"La": 20.38, "Si": 14.72, "Ta": 2.64, "O": 53.54, "N": 8.72}, "method": "One small cell of this glass, which a learned potential quenched from the melt. r²SCAN in the DFT code relaxed the atoms without spin, in a cell whose volume the potential had set, and HSE06 was run on the result. A gap lies between a cell's highest filled and lowest empty levels at Γ, so tail and defect states count. The formation energy is from the elements' crystals and O₂ and N₂ molecules, with no correction. The quench is many orders of magnitude faster than any real melt's, and the glass has no hydrogen or pores, so a deposited film may be denser or lighter. This composition may crystallise, unmix or lose nitrogen when it is really melted.", "check_against_measurements": "None of these values has been checked against measurements.", "atoms_in_the_cell": {"La": 15, "N": 7, "O": 41, "Si": 12, "Ta": 2}, "shows_crystalline_order": false, "formation_energy_ev_per_atom": -3.052, "r2scan_gap_ev": 3.903, "hse06_gap_ev": 4.884, "relaxation": {"converged": true, "steps": 14, "energy_change_ev": -0.187, "largest_force_left_ev_per_angstrom": 0.062}, "structure_from_the_learned_potential": {"cubic_cell_side_angstrom": 10.442, "positions_angstrom": {"La": [[4.377, 10.401, 8.575], [0.232, 9.596, 1.905], [3.588, 4.482, 8.809], [9.578, 8.701, 5.297], [8.319, 1.875, 3.443], [4.193, 2.044, 1.679], [0.555, 5.144, 5.255], [6.152, 7.342, 0.138], [3.19, 5.44, 1.947], [9.895, 6.581, 9.015], [7.221, 3.956, 9.78], [8.327, 10.323, 8.469], [6.629, 7.117, 6.985], [6.699, 8.853, 3.143], [0.419, 3.228, 0.614]], "N": [[3.988, 6.378, 7.073], [2.866, 8.295, 8.846], [2.883, 6.316, 4.432], [3.072, 3.954, 5.975], [5.604, 5.166, 5.138], [3.734, 9.125, 3.746], [6.812, 2.351, 5.228]], "O": [[5.867, 1.52, 10.243], [4.012, 1.398, 3.75], [4.99, 9.217, 1.257], [8.281, 2.787, 7.655], [10.029, 3.252, 4.27], [1.147, 8.468, 3.859], [6.263, 0.731, 7.469], [2.629, 0.051, 1.498], [2.733, 7.931, 1.323], [8.923, 9.913, 3.33], [3.094, 2.109, 8.223], [7.856, 10.082, 0.337], [6.472, 0.864, 2.294], [1.506, 1.577, 4.809], [5.775, 10.285, 5.044], [9.929, 4.153, 9.054], [7.617, 6.151, 9.163], [5.442, 6.611, 2.693], [8.346, 5.203, 6.304], [0.27, 1.568, 2.417], [8.146, 2.268, 0.906], [2.528, 8.476, 6.101], [3.557, 0.553, 6.159], [10.11, 1.547, 9.087], [8.051, 7.227, 1.762], [8.297, 0.218, 5.946], [9.755, 6.299, 3.646], [0.53, 8.296, 10.368], [1.208, 6.549, 7.273], [1.764, 3.689, 2.984], [2.751, 3.491, 0.445], [7.475, 7.939, 5.069], [6.082, 8.686, 8.648], [4.984, 4.074, 2.693], [9.446, 5.025, 1.235], [5.876, 4.085, 7.81], [1.943, 6.072, 10.198], [0.608, 2.942, 6.977], [8.998, 8.307, 7.601], [5.149, 5.238, 10.365], [7.512, 4.899, 3.058]], "Si": [[9.854, 2.814, 8.094], [2.581, 8.008, 4.514], [3.893, 5.46, 5.61], [3.545, 9.252, 1.984], [2.647, 7.411, 7.376], [5.915, 5.214, 3.416], [8.743, 5.893, 2.436], [4.164, 0.133, 4.686], [2.062, 7.71, 10.201], [0.895, 2.486, 3.631], [7.084, 0.999, 0.785], [6.78, 0.83, 5.953]], "Ta": [[6.944, 3.947, 6.266], [2.434, 2.274, 6.426]]}}, "structure_relaxed_by_dft": {"cubic_cell_side_angstrom": 10.442, "positions_angstrom": {"La": [[4.337, 10.438, 8.544], [0.244, 9.543, 2.01], [3.592, 4.483, 8.761], [9.609, 8.858, 5.45], [8.31, 2.024, 3.283], [4.12, 2.043, 1.76], [0.43, 5.166, 5.283], [6.132, 7.432, 0.118], [3.221, 5.428, 1.944], [9.907, 6.605, 9.088], [7.194, 4.019, 9.824], [8.222, 10.371, 8.553], [6.65, 7.133, 6.997], [6.777, 8.848, 3.171], [0.503, 3.175, 0.497]], "N": [[4.007, 6.391, 7.058], [2.91, 8.256, 8.906], [2.876, 6.316, 4.437], [3.055, 3.964, 5.96], [5.616, 5.174, 5.123], [3.724, 9.125, 3.815], [6.918, 2.379, 5.209]], "O": [[5.69, 1.373, 10.285], [4.06, 1.428, 3.855], [4.997, 9.242, 1.334], [8.266, 2.876, 7.682], [10.125, 3.289, 4.115], [1.124, 8.452, 3.927], [6.202, 0.901, 7.493], [2.619, 0.027, 1.596], [2.792, 7.903, 1.378], [8.914, 9.971, 3.4], [2.945, 2.118, 8.162], [7.666, 9.946, 0.41], [6.434, 0.871, 2.354], [1.468, 1.487, 4.748], [5.795, 10.279, 5.114], [10.078, 4.197, 8.957], [7.613, 6.203, 9.145], [5.478, 6.615, 2.678], [8.406, 5.177, 6.209], [0.229, 1.538, 2.328], [8.028, 2.144, 0.77], [2.479, 8.462, 6.157], [3.522, 0.53, 6.191], [10.131, 1.586, 9.018], [8.097, 7.21, 1.726], [8.27, 0.238, 6.114], [9.87, 6.186, 3.481], [0.578, 8.299, 0.005], [1.217, 6.529, 7.345], [1.943, 3.459, 2.824], [2.779, 3.471, 0.331], [7.593, 7.936, 5.087], [6.079, 8.781, 8.585], [5.049, 4.071, 2.65], [9.315, 4.912, 1.115], [5.89, 4.132, 7.788], [1.945, 6.053, 10.278], [0.526, 2.932, 6.829], [9.01, 8.361, 7.704], [5.156, 5.281, 10.351], [7.538, 4.901, 3.064]], "Si": [[9.861, 2.854, 8.04], [2.572, 8.008, 4.565], [3.906, 5.479, 5.59], [3.565, 9.24, 2.05], [2.656, 7.395, 7.425], [5.943, 5.222, 3.4], [8.764, 5.846, 2.351], [4.183, 0.133, 4.736], [2.096, 7.689, 10.265], [0.94, 2.416, 3.542], [6.932, 0.899, 0.805], [6.778, 0.886, 5.987]], "Ta": [[6.974, 3.962, 6.263], [2.387, 2.28, 6.364]]}}, "run_times": ["a learned potential's quench at 7 K/ps in LAMMPS, 4 melts to a run, 4 runs (397 to 403 atoms): 2,336 to 5,175 s each on 4 vCPUs (AMD EPYC, Intel Xeon).", "a learned potential's quench of 6 small cells in LAMMPS (82 atoms): 325 s on 4 vCPUs (AMD EPYC).", "r²SCAN relaxation, 6 runs (77 to 82 atoms): 49 to 181 s each on 16 vCPUs (AMD EPYC, Intel Xeon).", "r²SCAN single point, 6 runs (77 to 82 atoms): 7 to 15 s each on 16 vCPUs (AMD EPYC, Intel Xeon).", "HSE06 single point, 6 runs (77 to 82 atoms): 20 to 42 s each on 16 vCPUs (AMD EPYC, Intel Xeon)."]}